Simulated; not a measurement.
{"formula": "Fr3PoF8", "space_group": "I-42m", "property": "relaxed structure and formation energy", "method": {"name": "r²SCAN", "program": "our DFT code", "known_error": "On oxides and halides in our tests, it missed measured formation enthalpies by 0.07 eV per atom and volumes by 1% on average."}, "notes": ["A learned potential took the relaxation's first steps, and DFT finished it. No distortion of lower symmetry was looked for, except any that an order of spins or orbitals brings, so the crystal may be unstable against one.", "The values with spin–orbit coupling rest on a further run, with no atom moved and the spins started along c. All the others leave it out. In our tests on six compounds, our DFT code and VASP differed by 0.01 eV per atom on average in the coupling's effect on the formation energy.", "The hull is built from a list of measured and predicted phases of these elements, in the same method. Most of those were relaxed by a learned potential and then loosely by DFT, which in a few left the potential's cell as it was.", "The density takes Po's mass number as 209.", "A label such as Fr1 counts that element's sites, in the structure's order.", "Our list of phases has no other structure of this formula, so none was compared.", "Nearly all the compounds of Fr and Po from which the hull is built are copies of like elements' compounds, so a missing competing phase is likelier than usual.", "Polonium and francium have no stable isotopes, so this crystal is radioactive.", "Without a U, r²SCAN can turn an insulating oxide or halide with moments into a metal.", "r²SCAN can give a metal moments that are too large, or that the real one lacks, and can choose the wrong order."], "caution": "Some of these results are doubtful; see the notes after them.", "structure": {"cell": {"a": 7.417, "c": 9.447}, "sites": [["Fr", "2a", 0, 0, 0], ["Fr", "4d", 0, 0.5, 0.25], ["Po", "2b", 0, 0, 0.5], ["F", "8i", 0.1207, 0.1207, 0.3133], ["F", "8i", 0.1968, 0.1968, 0.5646]], "relaxed_in": "r²SCAN", "before_relaxation": {"source": "a guess, made by putting other elements into another crystal's structure, with its cell estimated from like compounds, by learned potentials and a fit to DFT's volumes", "space_group": "I-42m", "cell": {"a": 7.457, "c": 9.551}, "sites": [["Fr", "2a", 0, 0, 0], ["Fr", "4d", 0, 0.5, 0.25], ["Po", "2b", 0, 0, 0.5], ["F", "8i", 0.1229, 0.1229, 0.3129], ["F", "8i", 0.199, 0.199, 0.5663]]}}, "values": {"formation_energy_eV_per_atom": -2.555, "energy_above_hull_meV_per_atom": 0, "band_gap_eV": 0.0, "states_at_fermi_level_per_eV_per_atom": 0.04, "unenhanced_sommerfeld_coefficient_mJ_per_K2_per_mol_of_atoms": 0.09, "density_g_per_cm3": 6.58, "volume_Å3_per_atom": 21.65, "magnetic_order": "ferromagnetic", "kind_of_order_is_decided_in_this_method": false, "net_moment_μB_per_formula_unit": 1.0, "formation_energy_with_spin_orbit_eV_per_atom": -2.485, "band_gap_with_spin_orbit_eV": 0.0, "states_at_fermi_level_with_spin_orbit_per_eV_per_atom": 0.05, "dimensions_of_bonding": 3, "is_polar": false, "nearest_neighbours_Å": {"Po–F": 2.15, "Fr–F": 3.01}, "neighbours": {"Fr1": "8 F (4 at 3.22 and 4 at 3.24 Å)", "Fr2": "8 F (4 at 3.01 and 4 at 3.20 Å) [4 more F at 4.00 Å]", "Po": "8 F (4 at 2.15 and 4 at 2.17 Å) [PoF₈ triangular dodecahedron]", "F1": "1 Po at 2.17 Å and 3 Fr (2 at 3.01 and 1 at 3.22 Å)", "F2": "1 Po at 2.15 Å and 3 Fr (2 at 3.20 and 1 at 3.24 Å)"}, "lowest_mixture_of_other_formulas": [{"formula": "Fr2PoF7", "space_group": "C2/c", "share_of_atoms": 0.833, "formation_energy_eV_per_atom": -2.487, "structure_is_by_analogy": true}, {"formula": "FrF", "space_group": "Fm-3m", "share_of_atoms": 0.167, "formation_energy_eV_per_atom": -2.761, "structure_is_by_analogy": true}], "energy_above_that_mixture_meV_per_atom": -22}, "notes_on_the_results": {"notes": ["The states at the Fermi level are averaged over about 0.1 eV. Its bands overlap so little that this average may be what gives it most of them, so they and the Sommerfeld coefficient are only rough.", "The formation energy is relative to bcc Fr (a calculated form, as the solid has never been made), simple cubic Po and F₂ molecules.", "The relaxed crystal is itself among the listed phases, one built by analogy with a form of Cs₃TeF₈.", "The magnetic order is undecided, since a rougher run with opposed spins, which are slight within the atomic spheres, ended near or below parallel spins and wasn't followed up.", "Any gap is under 0.05 eV, as the valence and conduction bands touch or nearly do.", "With spin–orbit coupling any gap is at most 0.04 eV."]}, "run_times": {"relaxation_and_ground_state": ["The learned potential PET-MAD, first guess at the structure, which DFT may not use (12 atoms): 15 s on 4 vCPUs (AMD EPYC).", "Our DFT code, r²SCAN single point, 6 runs (12 atoms): from 12 s (5×5×5 k-mesh, light settings) to 83 s (128 k-points, spin-polarised, light settings) on 4 vCPUs, summing to 4.8 min.", "Our DFT code, r²SCAN single point, 4 runs (spin-polarised): from 19 s (24 atoms, 64 k-points, light settings) to 54 s (12 atoms, 7×7×7 k-mesh) on 16 vCPUs, summing to 2.4 min.", "Our DFT code, r²SCAN relaxation (12 atoms, 144 k-points, spin-polarised, 10 steps): 3.4 min on 16 vCPUs (Intel Xeon).", "Our DFT code, r²SCAN single point with band energies, 4 runs (12 atoms, 7×7×7 k-mesh, spin-polarised): from 37 s (bands at 8 k-points) to 84 s (bands at 269 k-points) on 16 vCPUs (AMD EPYC), summing to 3.6 min.", "Our DFT code, r²SCAN single point with density of states (12 atoms, 75 k-points, 600-point k-mesh for the density of states, spin-polarised): 45 s on 16 vCPUs (Intel Xeon).", "Our DFT code, r²SCAN+SOC single point with density of states (12 atoms, 75 k-points, 600-point k-mesh for the density of states): 3.4 min on 16 vCPUs (Intel Xeon).", "Our DFT code, r²SCAN+SOC single point with band energies (12 atoms, 75 k-points, bands at 12 k-points): 84 s on 16 vCPUs (Intel Xeon).", "Together these used 4.3 vCPU-hours."]}}